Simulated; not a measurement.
{"material": "P4/mmm K₂PdCl₄(001) on Pnma CaSc₂O₄(001)", "family": "junctions of semiconductors and insulators", "design": {"substrate": "CaSc2O4", "film": "K2PdCl4", "fit": 1}, "method": "One abrupt interface between two stoichiometric slabs in vacuum, at 0 K, with the film strained to the substrate. Indices are on the axes of each space group's standard setting. Each crystal was relaxed beforehand in r²SCAN+rVV10 in VASP. The learned potential PET-MAD ranked its faces and endings, and with D3 chose the arrangement, and but for magnetic metals and some other magnets set the film's thinning and inner displacements and each slab's far face, which DFT holds as they are. r²SCAN+rVV10 in our DFT code (PAW, 480 eV, dipole correction) relaxed up to 6 Å on each side of the interface, and the same atoms of each slab alone, for up to three pairs of endings. The values are those of the pair with the highest work of separation less the cost of its two cuts, which is the potential's less what the bare slabs gain in DFT. Band edges are those of the unstrained bulk crystals in HSE06, plus any spin–orbit shift from r²SCAN in VASP, lined up by the atoms' potentials in each slab's middle, and followed to the interface along any field there.", "check_against_measurements": {"summary": "The valence offsets were compared with published measurements on 103 pairs, whatever face was measured, and the conduction offsets on 40, many of them derived from measured gaps. They were 0.91 and 0.93 eV off (root mean square). Half of the valence offsets were within 0.38 eV, but 19 missed by over 1 eV, and the worst by 3.9 eV. Sorted afterwards, those with a face that is said to be made neutral by a partly filled plane, or with a warning of a field, did no better than predicting no change, and those with a gap of over 6 eV were about 1.2 eV off. The work and the dipole are unchecked. About a fifth of the library was added after this comparison: most of its magnets, ordered alloys and semimetals, every crystal of over 24 atoms, and those with Pr, Nd or a noble gas.", "properties": {"valence offset": {"bar": "missed, with a mean error in a change of 0.92 eV, against a bar of 0.35 and 1.76 for predicting no change", "least_change_taken_as_resolved": "0.95 eV"}, "conduction offset": {"bar": "missed, with a mean error in a change of 0.70 eV, against a bar of 0.35 and 1.42 for predicting no change", "least_change_taken_as_resolved": "0.95 eV"}}}, "warnings": ["Only those faces of CaSc₂O₄ that have small cells were tried, so it may have one of lower energy.", "Nothing tests how far the two crystals would react in time, or whether this interface could be grown. Other faces, endings or oxygen contents can give very different values."], "caution": "Some of these results are doubtful; see the notes after them.", "substrate": {"formula": "CaSc2O4", "space_group": "Pnma", "lattice_lengths_A": [9.422, 3.139, 11.103], "face": "(001)", "cells_in_the_ending": 1, "outer_planes_before_relaxing": "O, CaO at 0.6 Å, Sc₂ at 1.2 Å, O at 1.6 Å", "on_the_relaxed_bare_face": "each element's outermost atom lies at a depth of 0.0 Å for O, 0.8 Å for Ca and 0.9 Å for Sc", "hse06_gap_eV": 5.2, "r2scan_rvv10_gap_without_spin_orbit_coupling_eV": 3.99, "spin_orbit_coupling_included": false, "bare_ionisation_energy_eV": 6.77, "bare_electron_affinity_eV": 1.58}, "film": {"formula": "K2PdCl4", "space_group": "P4/mmm", "lattice_lengths_A": [7.004, 7.004, 4.011], "face": "(001)", "cells_in_the_ending": 1, "outer_planes_before_relaxing": "K, PdCl₄ at 2.0 Å (the cut goes through a plane of K₂, and leaves it partly filled, with K)", "on_the_relaxed_bare_face": "each element's outermost atom lies at a depth of 0.0 Å for K, 1.8 Å for Cl and 1.8 Å for Pd", "note": "The lattice lengths are the unstrained crystal's, and the bare levels the strained film's.", "hse06_gap_eV": 3.05, "r2scan_rvv10_gap_without_spin_orbit_coupling_eV": 1.65, "spin_orbit_coupling_included": true, "bare_ionisation_energy_eV": 4.69, "bare_electron_affinity_eV": 1.64}, "fit": "2 cells of K₂PdCl₄(001) on 3 of CaSc₂O₄(001), with [110] along [010], in 88.7 Å² and 238 atoms; the film is strained by −4.9% and −4.9% in the plane and +3.7% along its normal", "values": {"valence_offset_eV": -0.64, "conduction_offset_eV": -2.79, "work_of_separation_J_per_m2": 0.69, "shortest_distance_across_A": 2.6, "interface_dipole_eV": -2.73, "alignment": "staggered (type II), with the lower conduction edge in K₂PdCl₄ and the higher valence edge in CaSc₂O₄"}, "standard_errors": {}, "definitions": {"valence_offset_eV": "The film's valence edge less the substrate's.", "conduction_offset_eV": "The film's conduction edge less the substrate's.", "work_of_separation_J_per_m2": "The energy to part the interface into two relaxed slabs, with the film still strained.", "shortest_distance_across_A": "The shortest distance between an atom of the substrate and one of the film.", "interface_dipole_eV": "How far joining raises the film's levels against the substrate's, from where a common vacuum level puts them."}, "search": ["the learned potential PET-MAD, with D3's dispersion, relaxed 32 placings, and has a work of separation of 0.85 J/m² for this one", "CaSc₂O₄ ends, before relaxing and in one cell of its face, in O, CaO at 0.6 Å, Sc₂ at 1.2 Å, O at 1.6 Å", "K₂PdCl₄ ends, before relaxing and in one cell of its face, in K, PdCl₄ at 2.0 Å (the cut goes through a plane of K₂, and leaves it partly filled, with K)"], "other_endings": [], "bonding": "shortest distance across 2.60 Å (K–O, the film's atom first); contacts within 1.17 times their covalent radii and 0.7 Å of both atoms' shortest: K–O 4.5 per nm² at 2.60–2.79 Å, Cl–Sc 2.3 per nm² at 2.74–2.78 Å, Cl–Ca 2.3 per nm² at 2.89–2.97 Å, K–Sc 2.3 per nm² at 3.10–3.28 Å", "structure": {"cell_A": [[9.418, 0.0, 0.0], [0.0, 9.422, 0.0], [0.0, 0.0, 57.6]], "symbols": "O O Ca Sc Sc O O O O Sc Sc Ca O O O O Ca Sc Sc O O O O Sc Sc Ca O O O O Ca Sc Sc O O O O Sc Sc Ca O O O O Ca Sc Sc O O O O Sc Sc Ca O O O O Ca Sc Sc O O O O Sc Sc Ca O O O O Ca Sc Sc O O O O Sc Sc Ca O O O O Ca Sc Sc O O O O Sc Sc Ca O O O O Ca Sc Sc O O O O Sc Sc Ca O O O O Ca Sc Sc O O O O Sc Sc Ca O O O O Ca Sc Sc O O O O Sc Sc Ca O O O O Ca Sc Sc O O O O Sc Sc Ca O O O O Ca Sc Sc O O O O Sc Sc Ca O O K Pd Cl Cl Cl Cl K K Pd Cl Cl Cl Cl K K Pd Cl Cl Cl Cl K K Pd Cl Cl Cl Cl K K Pd Cl Cl Cl Cl K K Pd Cl Cl Cl Cl K K Pd Cl Cl Cl Cl K K Pd Cl Cl Cl Cl K K Pd Cl Cl Cl Cl K K Pd Cl Cl Cl Cl K", "substrate_atoms": 168, "positions_from_the_learned_potential_A": [[2.36, 0.22, 7.29], [0.79, 6.76, 7.87], [2.36, 2.31, 8.04], [2.36, 5.64, 8.35], [0.79, 8.82, 8.2], [0.79, 4.05, 8.4], [0.79, 1.34, 9.39], [2.36, 8.34, 9.82], [2.36, 5.46, 10.34], [2.36, 0.75, 10.74], [0.79, 4.04, 10.75], [0.78, 7.19, 11.13], [2.36, 2.82, 11.43], [0.79, 0.24, 11.95], [0.78, 4.91, 12.64], [2.35, 7.46, 13.12], [0.78, 2.41, 13.34], [0.78, 8.75, 13.79], [2.35, 5.46, 13.85], [2.35, 0.75, 14.19], [2.35, 3.54, 14.78], [0.78, 5.88, 15.3], [0.78, 8.67, 15.88], [0.78, 3.96, 16.23], [2.35, 0.67, 16.28], [2.35, 7.01, 16.74], [0.78, 1.96, 16.95], [2.35, 4.51, 17.44], [2.35, 9.23, 18.19], [0.78, 6.67, 18.68], [2.35, 2.3, 18.89], [2.35, 5.38, 19.35], [0.78, 8.67, 19.4], [0.78, 3.96, 19.75], [0.78, 1.17, 20.33], [2.35, 8.25, 20.85], [2.35, 5.47, 21.44], [2.35, 0.75, 21.78], [0.78, 4.04, 21.84], [0.78, 7.12, 22.29], [2.35, 2.75, 22.51], [0.78, 0.2, 22.99], [0.78, 4.95, 23.68], [2.35, 7.49, 24.21], [0.79, 2.43, 24.49], [0.79, 8.73, 24.9], [2.35, 5.45, 24.89], [2.34, 0.72, 25.32], [2.36, 3.6, 25.78], [0.77, 5.96, 26.3], [0.73, 8.67, 27.08], [0.79, 4.03, 27.4], [2.35, 0.79, 27.37], [2.36, 6.96, 27.66], [0.77, 1.98, 27.74], [2.39, 4.79, 28.37], [5.5, 0.22, 7.29], [3.93, 6.76, 7.87], [5.5, 2.31, 8.04], [5.5, 5.64, 8.35], [3.93, 8.82, 8.2], [3.93, 4.05, 8.4], [3.93, 1.34, 9.39], [5.49, 8.34, 9.82], [5.5, 5.46, 10.34], [5.5, 0.75, 10.74], [3.93, 4.04, 10.75], [3.92, 7.19, 11.13], [5.49, 2.82, 11.43], [3.93, 0.24, 11.95], [3.92, 4.91, 12.64], [5.49, 7.46, 13.12], [3.92, 2.41, 13.34], [3.92, 8.75, 13.79], [5.49, 5.46, 13.85], [5.49, 0.75, 14.19], [5.49, 3.54, 14.78], [3.92, 5.88, 15.3], [3.92, 8.67, 15.88], [3.92, 3.96, 16.23], [5.49, 0.67, 16.28], [5.49, 7.01, 16.74], [3.92, 1.96, 16.95], [5.49, 4.51, 17.44], [5.49, 9.23, 18.19], [3.92, 6.67, 18.68], [5.49, 2.3, 18.89], [5.49, 5.38, 19.35], [3.92, 8.67, 19.4], [3.92, 3.96, 19.75], [3.92, 1.17, 20.33], [5.49, 8.25, 20.85], [5.49, 5.47, 21.44], [5.49, 0.75, 21.78], [3.92, 4.04, 21.84], [3.92, 7.12, 22.29], [5.49, 2.75, 22.51], [3.92, 0.2, 22.99], [3.92, 4.96, 23.67], [5.5, 7.49, 24.19], [3.92, 2.4, 24.48], [3.93, 8.73, 24.92], [5.49, 5.47, 24.87], [5.51, 0.72, 25.31], [5.49, 3.6, 25.76], [3.93, 5.96, 26.27], [3.95, 8.66, 27.03], [3.92, 4.02, 27.29], [5.49, 0.77, 27.36], [5.49, 6.94, 27.72], [3.93, 1.98, 27.72], [5.47, 4.72, 28.39], [8.64, 0.22, 7.29], [7.06, 6.76, 7.87], [8.64, 2.31, 8.04], [8.63, 5.64, 8.35], [7.07, 8.82, 8.2], [7.07, 4.05, 8.4], [7.07, 1.34, 9.39], [8.63, 8.34, 9.82], [8.63, 5.46, 10.34], [8.63, 0.75, 10.74], [7.07, 4.04, 10.75], [7.06, 7.19, 11.13], [8.63, 2.82, 11.43], [7.07, 0.24, 11.95], [7.06, 4.91, 12.64], [8.63, 7.46, 13.12], [7.06, 2.41, 13.34], [7.06, 8.75, 13.79], [8.63, 5.46, 13.85], [8.63, 0.75, 14.19], [8.63, 3.54, 14.78], [7.06, 5.88, 15.3], [7.06, 8.67, 15.88], [7.06, 3.96, 16.23], [8.63, 0.67, 16.28], [8.63, 7.01, 16.74], [7.06, 1.96, 16.95], [8.63, 4.51, 17.44], [8.63, 9.23, 18.19], [7.06, 6.67, 18.68], [8.63, 2.3, 18.89], [8.63, 5.38, 19.35], [7.06, 8.67, 19.4], [7.06, 3.96, 19.75], [7.06, 1.17, 20.33], [8.63, 8.25, 20.85], [8.63, 5.47, 21.44], [8.63, 0.75, 21.78], [7.06, 4.04, 21.84], [7.06, 7.12, 22.29], [8.63, 2.75, 22.51], [7.06, 0.2, 22.99], [7.07, 4.96, 23.67], [8.63, 7.49, 24.19], [7.06, 2.42, 24.46], [7.06, 8.72, 24.91], [8.64, 5.46, 24.89], [8.63, 0.74, 25.25], [8.62, 3.59, 25.78], [7.06, 5.97, 26.29], [7.12, 8.67, 27.09], [7.04, 4.04, 27.28], [8.64, 0.81, 27.23], [8.63, 6.93, 27.74], [7.07, 1.98, 27.75], [8.6, 4.73, 28.38], [6.68, 8.78, 50.31], [9.03, 6.43, 48.47], [1.91, 6.45, 48.51], [6.73, 6.41, 48.49], [4.31, 8.84, 48.5], [4.33, 4.03, 48.49], [6.68, 8.79, 46.39], [6.68, 4.07, 46.44], [9.03, 6.43, 44.32], [1.91, 6.45, 44.33], [6.73, 6.41, 44.32], [4.34, 8.83, 44.33], [4.3, 4.03, 44.32], [6.67, 8.78, 42.24], [6.67, 4.08, 42.24], [9.03, 6.43, 40.16], [1.91, 6.45, 40.17], [6.73, 6.41, 40.16], [4.34, 8.83, 40.17], [4.3, 4.03, 40.16], [6.67, 8.78, 38.08], [6.67, 4.08, 38.08], [9.03, 6.43, 36.0], [1.91, 6.45, 36.01], [6.73, 6.41, 36.0], [4.34, 8.83, 36.01], [4.3, 4.03, 36.0], [6.68, 8.71, 33.76], [6.66, 4.07, 34.08], [8.92, 6.18, 31.78], [1.84, 6.35, 31.98], [6.59, 5.96, 31.6], [5.65, 9.0, 29.79], [2.2, 1.87, 31.87], [7.52, 2.92, 30.18], [1.97, 4.07, 50.31], [4.32, 1.72, 48.47], [6.62, 1.74, 48.51], [2.02, 1.7, 48.49], [9.02, 4.13, 48.5], [9.04, 8.74, 48.49], [1.97, 4.08, 46.39], [1.97, 8.78, 46.44], [4.32, 1.72, 44.32], [6.62, 1.74, 44.33], [2.02, 1.7, 44.32], [9.05, 4.12, 44.33], [9.01, 8.74, 44.32], [1.97, 4.07, 42.24], [1.96, 8.79, 42.24], [4.32, 1.72, 40.16], [6.62, 1.74, 40.17], [2.02, 1.7, 40.16], [9.05, 4.12, 40.17], [9.01, 8.74, 40.16], [1.97, 4.07, 38.08], [1.96, 8.79, 38.08], [4.32, 1.72, 36.0], [6.62, 1.74, 36.01], [2.02, 1.7, 36.0], [9.05, 4.12, 36.01], [9.01, 8.74, 36.0], [2.02, 4.08, 34.09], [1.79, 8.85, 33.82], [3.91, 0.68, 30.91], [5.42, 1.88, 32.2], [2.31, 8.93, 29.71], [9.1, 3.94, 32.34], [8.75, 8.42, 31.27], [3.77, 4.34, 30.59]], "relaxed_positions_A": [[2.36, 0.22, 7.29], [0.79, 6.76, 7.87], [2.36, 2.31, 8.04], [2.36, 5.64, 8.35], [0.79, 8.82, 8.2], [0.79, 4.05, 8.4], [0.79, 1.34, 9.39], [2.36, 8.34, 9.82], [2.36, 5.46, 10.34], [2.36, 0.75, 10.74], [0.79, 4.04, 10.75], [0.78, 7.19, 11.13], [2.36, 2.82, 11.43], [0.79, 0.24, 11.95], [0.78, 4.91, 12.64], [2.35, 7.46, 13.12], [0.78, 2.41, 13.34], [0.78, 8.75, 13.79], [2.35, 5.46, 13.85], [2.35, 0.75, 14.19], [2.35, 3.54, 14.78], [0.78, 5.88, 15.3], [0.78, 8.67, 15.88], [0.78, 3.96, 16.23], [2.35, 0.67, 16.28], [2.35, 7.01, 16.74], [0.78, 1.96, 16.95], [2.35, 4.51, 17.44], [2.35, 9.23, 18.19], [0.78, 6.67, 18.68], [2.35, 2.3, 18.89], [2.35, 5.38, 19.35], [0.78, 8.67, 19.4], [0.78, 3.96, 19.75], [0.78, 1.17, 20.33], [2.35, 8.25, 20.85], [2.35, 5.47, 21.44], [2.35, 0.75, 21.78], [0.78, 4.04, 21.84], [0.78, 7.12, 22.29], [2.35, 2.75, 22.51], [0.78, 0.2, 22.99], [0.79, 4.94, 23.69], [2.35, 7.49, 24.23], [0.79, 2.45, 24.48], [0.79, 8.75, 24.89], [2.35, 5.45, 24.89], [2.35, 0.74, 25.32], [2.36, 3.6, 25.81], [0.78, 5.95, 26.31], [0.74, 8.69, 27.1], [0.79, 4.03, 27.41], [2.35, 0.8, 27.37], [2.36, 6.97, 27.64], [0.77, 1.99, 27.76], [2.39, 4.81, 28.39], [5.5, 0.22, 7.29], [3.93, 6.76, 7.87], [5.5, 2.31, 8.04], [5.5, 5.64, 8.35], [3.93, 8.82, 8.2], [3.93, 4.05, 8.4], [3.93, 1.34, 9.39], [5.49, 8.34, 9.82], [5.5, 5.46, 10.34], [5.5, 0.75, 10.74], [3.93, 4.04, 10.75], [3.92, 7.19, 11.13], [5.49, 2.82, 11.43], [3.93, 0.24, 11.95], [3.92, 4.91, 12.64], [5.49, 7.46, 13.12], [3.92, 2.41, 13.34], [3.92, 8.75, 13.79], [5.49, 5.46, 13.85], [5.49, 0.75, 14.19], [5.49, 3.54, 14.78], [3.92, 5.88, 15.3], [3.92, 8.67, 15.88], [3.92, 3.96, 16.23], [5.49, 0.67, 16.28], [5.49, 7.01, 16.74], [3.92, 1.96, 16.95], [5.49, 4.51, 17.44], [5.49, 9.23, 18.19], [3.92, 6.67, 18.68], [5.49, 2.3, 18.89], [5.49, 5.38, 19.35], [3.92, 8.67, 19.4], [3.92, 3.96, 19.75], [3.92, 1.17, 20.33], [5.49, 8.25, 20.85], [5.49, 5.47, 21.44], [5.49, 0.75, 21.78], [3.92, 4.04, 21.84], [3.92, 7.12, 22.29], [5.49, 2.75, 22.51], [3.92, 0.2, 22.99], [3.92, 4.95, 23.68], [5.5, 7.5, 24.21], [3.92, 2.41, 24.46], [3.93, 8.75, 24.91], [5.49, 5.47, 24.87], [5.51, 0.74, 25.31], [5.49, 3.6, 25.79], [3.94, 5.96, 26.28], [3.94, 8.68, 27.05], [3.92, 4.01, 27.3], [5.5, 0.78, 27.35], [5.49, 6.94, 27.69], [3.93, 1.98, 27.78], [5.48, 4.74, 28.41], [8.64, 0.22, 7.29], [7.06, 6.76, 7.87], [8.64, 2.31, 8.04], [8.63, 5.64, 8.35], [7.07, 8.82, 8.2], [7.07, 4.05, 8.4], [7.07, 1.34, 9.39], [8.63, 8.34, 9.82], [8.63, 5.46, 10.34], [8.63, 0.75, 10.74], [7.07, 4.04, 10.75], [7.06, 7.19, 11.13], [8.63, 2.82, 11.43], [7.07, 0.24, 11.95], [7.06, 4.91, 12.64], [8.63, 7.46, 13.12], [7.06, 2.41, 13.34], [7.06, 8.75, 13.79], [8.63, 5.46, 13.85], [8.63, 0.75, 14.19], [8.63, 3.54, 14.78], [7.06, 5.88, 15.3], [7.06, 8.67, 15.88], [7.06, 3.96, 16.23], [8.63, 0.67, 16.28], [8.63, 7.01, 16.74], [7.06, 1.96, 16.95], [8.63, 4.51, 17.44], [8.63, 9.23, 18.19], [7.06, 6.67, 18.68], [8.63, 2.3, 18.89], [8.63, 5.38, 19.35], [7.06, 8.67, 19.4], [7.06, 3.96, 19.75], [7.06, 1.17, 20.33], [8.63, 8.25, 20.85], [8.63, 5.47, 21.44], [8.63, 0.75, 21.78], [7.06, 4.04, 21.84], [7.06, 7.12, 22.29], [8.63, 2.75, 22.51], [7.06, 0.2, 22.99], [7.07, 4.95, 23.69], [8.64, 7.49, 24.22], [7.06, 2.43, 24.44], [7.06, 8.74, 24.89], [8.64, 5.45, 24.89], [8.63, 0.76, 25.26], [8.62, 3.6, 25.8], [7.05, 5.97, 26.29], [7.11, 8.69, 27.1], [7.04, 4.04, 27.28], [8.64, 0.83, 27.24], [8.63, 6.93, 27.67], [7.07, 1.99, 27.78], [8.59, 4.76, 28.39], [6.63, 8.71, 50.45], [8.98, 6.36, 48.61], [1.86, 6.38, 48.65], [6.68, 6.34, 48.63], [4.26, 8.77, 48.64], [4.28, 3.96, 48.63], [6.63, 8.72, 46.53], [6.63, 4.0, 46.58], [8.98, 6.36, 44.46], [1.87, 6.38, 44.47], [6.68, 6.33, 44.46], [4.3, 8.76, 44.47], [4.25, 3.95, 44.46], [6.63, 8.71, 42.39], [6.63, 4.0, 42.39], [8.98, 6.36, 40.3], [1.87, 6.38, 40.31], [6.68, 6.33, 40.3], [4.3, 8.76, 40.31], [4.25, 3.95, 40.3], [6.63, 8.71, 38.23], [6.63, 4.0, 38.23], [8.98, 6.36, 36.14], [1.87, 6.38, 36.15], [6.68, 6.33, 36.15], [4.3, 8.76, 36.15], [4.25, 3.95, 36.15], [6.58, 8.66, 33.87], [6.61, 4.0, 34.18], [8.93, 6.17, 32.06], [1.84, 6.28, 32.14], [6.6, 6.04, 31.91], [5.66, 8.97, 29.85], [2.26, 1.83, 31.97], [7.51, 3.03, 30.17], [1.92, 4.0, 50.45], [4.27, 1.65, 48.61], [6.57, 1.67, 48.65], [1.97, 1.63, 48.63], [8.97, 4.06, 48.64], [8.99, 8.67, 48.63], [1.92, 4.0, 46.53], [1.92, 8.71, 46.58], [4.27, 1.65, 44.46], [6.58, 1.67, 44.47], [1.97, 1.62, 44.46], [9.01, 4.05, 44.47], [8.96, 8.66, 44.46], [1.92, 4.0, 42.39], [1.92, 8.72, 42.39], [4.27, 1.65, 40.3], [6.58, 1.67, 40.31], [1.97, 1.62, 40.3], [9.01, 4.05, 40.31], [8.96, 8.66, 40.3], [1.92, 4.0, 38.23], [1.92, 8.72, 38.23], [4.27, 1.65, 36.14], [6.58, 1.67, 36.15], [1.97, 1.62, 36.15], [9.01, 4.05, 36.15], [8.96, 8.66, 36.15], [1.99, 4.0, 34.19], [1.75, 8.8, 33.9], [3.94, 0.66, 30.96], [5.48, 1.84, 32.24], [2.33, 8.92, 29.78], [9.05, 3.89, 32.45], [8.83, 8.45, 31.76], [3.75, 4.31, 30.56]], "largest_force_eV_per_A": 0.041}, "notes_on_the_results": {"warnings": ["K₂PdCl₄'s bare levels, and so the dipole, are those of its partly filled plane, and may be far from a real surface's. So may the line-up, where the crystals hardly bond.", "The joined cell has rearranged, moving an atom of K in K₂PdCl₄ by 4.8 Å, and another search could end elsewhere."]}, "run_times": ["structure search with the learned potential PET-MAD and D3 (238 atoms): 510 s on 16 vCPUs (AMD EPYC).", "r²SCAN+rVV10 potentials and edges of a bulk crystal in our DFT code, 2 runs (7 to 28 atoms): 6 to 17 s each on 16 vCPUs (Intel Xeon).", "HSE06 band edges of a bulk crystal in our DFT code (28 atoms): 17 s on 60 vCPUs (AMD EPYC).", "HSE06 band edges of a bulk crystal in our DFT code (7 atoms): 6 s on 16 vCPUs (AMD EPYC).", "r²SCAN+rVV10 relaxation of a slab in our DFT code, 3 runs (70 to 238 atoms): 75 to 2,873 s each on 16 vCPUs (Intel Xeon).", "r²SCAN+rVV10 single point of a slab in our DFT code, 3 runs (70 to 238 atoms): 36 to 467 s each on 16 vCPUs (Intel Xeon)."]}